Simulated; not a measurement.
{"material": "P2₁/c Mg₃P₂O₈(011) on P2/c YTaO₄(001)", "family": "junctions of semiconductors and insulators", "design": {"substrate": "YTaO4", "film": "Mg3P2O8", "fit": 1}, "method": "One abrupt interface between two stoichiometric slabs in vacuum, at 0 K, with the film strained to the substrate. Indices are on the axes of each space group's standard setting. Each crystal was relaxed beforehand in r²SCAN+rVV10 in VASP. The learned potential PET-MAD ranked its faces and endings, and with D3 chose the arrangement, and but for magnetic metals and some other magnets set the film's thinning and inner displacements and each slab's far face, which DFT holds as they are. r²SCAN+rVV10 in our DFT code (PAW, 480 eV, dipole correction) relaxed up to 6 Å on each side of the interface, and the same atoms of each slab alone, for up to three pairs of endings. The values are those of the pair with the highest work of separation less the cost of its two cuts, which is the potential's less what the bare slabs gain in DFT. Band edges are those of the unstrained bulk crystals in HSE06, plus any spin–orbit shift from r²SCAN in VASP, lined up by the atoms' potentials in each slab's middle, and followed to the interface along any field there.", "check_against_measurements": {"summary": "The valence offsets were compared with published measurements on 103 pairs, whatever face was measured, and the conduction offsets on 40, many of them derived from measured gaps. They were 0.91 and 0.93 eV off (root mean square). Half of the valence offsets were within 0.38 eV, but 19 missed by over 1 eV, and the worst by 3.9 eV. Sorted afterwards, those with a face that is said to be made neutral by a partly filled plane, or with a warning of a field, did no better than predicting no change, and those with a gap of over 6 eV were about 1.2 eV off. The work and the dipole are unchecked. About a fifth of the library was added after this comparison: most of its magnets, ordered alloys and semimetals, every crystal of over 24 atoms, and those with Pr, Nd or a noble gas.", "properties": {"valence offset": {"bar": "missed, with a mean error in a change of 0.92 eV, against a bar of 0.35 and 1.76 for predicting no change", "least_change_taken_as_resolved": "0.95 eV"}, "conduction offset": {"bar": "missed, with a mean error in a change of 0.70 eV, against a bar of 0.35 and 1.42 for predicting no change", "least_change_taken_as_resolved": "0.95 eV"}}}, "warnings": ["Only those faces of Mg₃P₂O₈ that have small cells were tried, so it may have one of lower energy.", "Nothing tests how far the two crystals would react in time, or whether this interface could be grown. Other faces, endings or oxygen contents can give very different values."], "caution": "Some of these results are doubtful; see the notes after them.", "substrate": {"formula": "YTaO4", "space_group": "P2/c", "lattice_lengths_A": [5.108, 5.432, 5.293], "face": "(001)", "cells_in_the_ending": 1, "outer_planes_before_relaxing": "O, O at 0.5 Å, YTa at 1.3 Å, O at 2.1 Å (the cut goes through a plane of O₂, and leaves it partly filled, with O)", "on_the_relaxed_bare_face": "each element's outermost atom lies at a depth of 0.0 Å for O, 1.1 Å for Ta and 1.1 Å for Y", "hse06_gap_eV": 5.63, "r2scan_rvv10_gap_without_spin_orbit_coupling_eV": 4.56, "spin_orbit_coupling_included": true, "bare_ionisation_energy_eV": 8.63, "bare_electron_affinity_eV": 3.0}, "film": {"formula": "Mg3P2O8", "space_group": "P2_1/c", "lattice_lengths_A": [5.07, 8.137, 8.786], "face": "(011)", "cells_in_the_ending": 1, "outer_planes_before_relaxing": "O, MgO at 1.0 Å, P at 1.3 Å, O₂ at 1.8 Å", "on_the_relaxed_bare_face": "each element's outermost atom lies at a depth of 0.0 Å for O, 0.9 Å for Mg and 1.2 Å for P", "note": "The lattice lengths are the unstrained crystal's, and the bare levels the strained film's.", "hse06_gap_eV": 7.24, "r2scan_rvv10_gap_without_spin_orbit_coupling_eV": 5.93, "spin_orbit_coupling_included": false, "bare_ionisation_energy_eV": 9.19, "bare_electron_affinity_eV": 1.94}, "fit": "1 cell of Mg₃P₂O₈(011) on 2 of YTaO₄(001), with [100] along [100], in 55.5 Å² and 188 atoms; the film is strained by +2.2% and −3.3% in the plane and +0.1% along its normal", "values": {"valence_offset_eV": 0.63, "conduction_offset_eV": 2.25, "work_of_separation_J_per_m2": 0.96, "shortest_distance_across_A": 1.95, "interface_dipole_eV": 1.19, "alignment": "staggered (type II), with the lower conduction edge in YTaO₄ and the higher valence edge in Mg₃P₂O₈"}, "standard_errors": {}, "definitions": {"valence_offset_eV": "The film's valence edge less the substrate's.", "conduction_offset_eV": "The film's conduction edge less the substrate's.", "work_of_separation_J_per_m2": "The energy to part the interface into two relaxed slabs, with the film still strained.", "shortest_distance_across_A": "The shortest distance between an atom of the substrate and one of the film.", "interface_dipole_eV": "How far joining raises the film's levels against the substrate's, from where a common vacuum level puts them."}, "search": ["the learned potential PET-MAD, with D3's dispersion, relaxed 32 placings, and has a work of separation of 1.00 J/m² for this one", "YTaO₄ ends, before relaxing and in one cell of its face, in O, O at 0.5 Å, YTa at 1.3 Å, O at 2.1 Å (the cut goes through a plane of O₂, and leaves it partly filled, with O)", "Mg₃P₂O₈ ends, before relaxing and in one cell of its face, in O, MgO at 1.0 Å, P at 1.3 Å, O₂ at 1.8 Å"], "other_endings": [], "bonding": "shortest distance across 1.95 Å (Mg–O, the film's atom first); contacts within 1.17 times their covalent radii and 0.7 Å of both atoms' shortest: Mg–O 3.6 per nm² at 1.95–2.21 Å, O–Y 1.8 per nm² at 2.20 Å", "structure": {"cell_A": [[5.108, 0.0, 0.0], [0.0, 10.863, 0.0], [0.0, 0.0, 56.0]], "symbols": "O O Y Ta O O O O Y Ta O O O O Y Ta O O O O Y Ta O O O O Y Ta O O O O Y Ta O O O O Y Ta O O O O Y Ta O O O O Y Ta O O O O Y Ta O O O O Y Ta O O O O Y Ta O O O O Y Ta O O O O Y Ta O O O Mg O P O O Mg O O O O P Mg Mg P O O O O Mg O O O P O Mg Mg O P O O O Mg O O O O P Mg Mg P O O O O Mg O O O P O Mg Mg O P O O O Mg O O O O P Mg Mg P O O O O Mg O O O P O Mg Mg O P O O O Mg O O O O P Mg Mg P O O O O Mg O O P O Mg O", "substrate_atoms": 84, "positions_from_the_learned_potential_A": [[0.2, 2.72, 7.07], [3.31, 0.32, 7.24], [1.83, 4.14, 8.16], [4.41, 1.51, 8.11], [0.62, 0.37, 8.87], [3.09, 2.47, 9.21], [0.45, 2.99, 9.68], [3.04, 5.03, 9.93], [1.64, 1.29, 10.76], [4.21, 3.82, 10.77], [0.25, 5.04, 11.58], [2.87, 3.03, 11.98], [0.13, 2.42, 12.19], [2.73, 0.44, 12.61], [1.35, 4.16, 13.4], [3.91, 1.66, 13.4], [5.09, 0.44, 14.2], [2.58, 2.38, 14.68], [4.94, 3.05, 14.76], [2.42, 4.99, 15.24], [1.05, 1.27, 16.03], [3.61, 3.77, 16.03], [4.79, 4.99, 16.82], [2.28, 3.05, 17.31], [4.64, 2.38, 17.39], [2.12, 0.44, 17.87], [0.75, 4.16, 18.66], [3.31, 1.66, 18.66], [4.49, 0.44, 19.45], [2.0, 2.4, 19.92], [4.37, 3.04, 20.14], [1.86, 4.98, 20.55], [0.41, 1.22, 21.33], [3.01, 3.75, 21.34], [4.08, 5.07, 22.25], [1.64, 2.93, 22.44], [4.03, 2.43, 22.91], [1.31, 0.41, 23.27], [0.35, 4.0, 23.95], [2.65, 1.49, 24.0], [3.71, 0.27, 24.8], [1.79, 2.69, 25.21], [0.2, 8.15, 7.07], [3.31, 5.75, 7.24], [1.83, 9.57, 8.16], [4.41, 6.94, 8.11], [0.62, 5.81, 8.87], [3.09, 7.9, 9.21], [0.45, 8.42, 9.68], [3.04, 10.46, 9.93], [1.64, 6.72, 10.76], [4.21, 9.25, 10.77], [0.25, 10.48, 11.58], [2.87, 8.46, 11.98], [0.13, 7.85, 12.19], [2.73, 5.88, 12.61], [1.35, 9.59, 13.4], [3.91, 7.09, 13.4], [5.09, 5.88, 14.2], [2.58, 7.81, 14.68], [4.94, 8.48, 14.76], [2.42, 10.42, 15.24], [1.05, 6.7, 16.03], [3.61, 9.21, 16.03], [4.79, 10.42, 16.82], [2.28, 8.48, 17.31], [4.64, 7.81, 17.39], [2.12, 5.88, 17.87], [0.75, 9.59, 18.66], [3.31, 7.09, 18.66], [4.49, 5.88, 19.45], [1.93, 7.82, 19.88], [4.28, 8.5, 19.97], [1.78, 10.45, 20.5], [0.53, 6.72, 21.27], [2.91, 9.18, 21.28], [4.04, 10.44, 22.1], [1.61, 8.46, 22.46], [4.1, 7.7, 22.47], [1.49, 5.85, 23.39], [5.06, 9.47, 23.88], [3.21, 6.54, 23.79], [3.99, 5.29, 24.87], [3.42, 8.05, 24.86], [4.67, 7.28, 48.93], [3.05, 7.86, 48.02], [0.05, 4.93, 48.02], [0.08, 6.44, 47.76], [1.54, 6.81, 47.37], [2.74, 9.56, 47.2], [4.7, 3.62, 46.79], [4.22, 6.82, 46.59], [2.87, 4.26, 46.15], [3.61, 1.96, 46.13], [1.08, 2.46, 46.17], [2.71, 9.59, 45.68], [2.54, 6.25, 45.6], [0.03, 0.85, 45.42], [2.46, 2.87, 45.64], [4.13, 9.96, 45.16], [1.66, 10.59, 45.13], [2.25, 8.25, 45.04], [0.92, 5.52, 44.49], [0.52, 9.0, 44.28], [2.39, 2.87, 44.1], [3.58, 5.6, 43.8], [4.97, 1.29, 43.48], [5.01, 5.96, 43.41], [5.04, 7.48, 43.2], [2.1, 4.57, 43.03], [3.25, 1.9, 42.63], [0.36, 9.87, 42.45], [0.35, 0.53, 42.22], [0.41, 5.25, 42.13], [1.77, 0.92, 41.81], [2.99, 3.57, 41.59], [4.85, 8.37, 41.41], [4.42, 0.93, 41.17], [3.14, 9.2, 40.65], [3.72, 6.85, 40.54], [1.25, 7.49, 40.51], [2.99, 3.64, 40.06], [2.82, 0.32, 40.05], [0.27, 5.75, 40.05], [2.66, 7.86, 40.05], [4.4, 4.0, 39.6], [1.94, 4.65, 39.57], [2.52, 2.3, 39.46], [1.22, 10.56, 38.94], [0.81, 3.12, 38.69], [2.67, 7.93, 38.52], [3.88, 10.58, 38.29], [0.13, 6.24, 37.98], [0.19, 0.1, 37.88], [0.19, 1.62, 37.66], [2.4, 9.6, 37.48], [3.53, 6.9, 37.1], [0.64, 4.01, 36.92], [0.64, 5.53, 36.7], [0.7, 10.25, 36.6], [2.05, 5.92, 36.28], [3.27, 8.57, 36.06], [0.02, 2.51, 35.89], [4.71, 5.94, 35.64], [3.42, 3.34, 35.12], [4.0, 0.99, 35.01], [1.54, 1.63, 34.98], [3.27, 8.64, 34.53], [3.11, 5.32, 34.53], [0.56, 10.75, 34.52], [2.95, 2.0, 34.52], [4.68, 9.0, 34.07], [2.22, 9.65, 34.04], [2.8, 7.3, 33.93], [1.51, 4.7, 33.42], [1.09, 8.13, 33.16], [2.95, 2.06, 32.99], [4.16, 4.72, 32.76], [0.41, 0.38, 32.45], [0.47, 5.1, 32.35], [0.47, 6.62, 32.13], [2.69, 3.74, 31.95], [3.83, 1.1, 31.5], [0.93, 9.01, 31.39], [0.91, 10.53, 31.16], [0.96, 4.31, 31.12], [2.31, 0.1, 30.76], [3.56, 2.79, 30.41], [0.3, 7.5, 30.31], [4.96, 0.06, 30.12], [3.63, 8.23, 29.68], [4.29, 5.9, 29.51], [1.81, 6.47, 29.56], [3.52, 2.79, 28.85], [3.29, 10.27, 29.06], [0.8, 4.76, 29.17], [3.19, 6.88, 29.02], [4.91, 3.2, 28.3], [2.41, 3.76, 28.37], [3.07, 1.43, 28.31], [1.63, 9.55, 28.12], [1.42, 2.3, 27.29], [3.12, 6.93, 27.51], [4.28, 9.65, 27.42], [0.61, 10.05, 27.08], [0.7, 0.65, 26.79], [2.82, 8.59, 26.62], [1.04, 9.24, 25.8]], "relaxed_positions_A": [[0.2, 2.72, 7.07], [3.31, 0.32, 7.24], [1.83, 4.14, 8.16], [4.41, 1.51, 8.11], [0.62, 0.37, 8.87], [3.09, 2.47, 9.21], [0.45, 2.99, 9.68], [3.04, 5.03, 9.93], [1.64, 1.29, 10.76], [4.21, 3.82, 10.77], [0.25, 5.04, 11.58], [2.87, 3.03, 11.98], [0.13, 2.42, 12.19], [2.73, 0.44, 12.61], [1.35, 4.16, 13.4], [3.91, 1.66, 13.4], [5.09, 0.44, 14.2], [2.58, 2.38, 14.68], [4.94, 3.05, 14.76], [2.42, 4.99, 15.24], [1.05, 1.27, 16.03], [3.61, 3.77, 16.03], [4.79, 4.99, 16.82], [2.28, 3.05, 17.31], [4.64, 2.38, 17.39], [2.12, 0.44, 17.87], [0.75, 4.16, 18.66], [3.31, 1.66, 18.66], [4.49, 0.44, 19.45], [1.99, 2.4, 19.92], [4.37, 3.05, 20.13], [1.85, 4.98, 20.55], [0.4, 1.23, 21.33], [3.0, 3.74, 21.34], [4.06, 5.08, 22.24], [1.61, 2.94, 22.44], [4.01, 2.44, 22.88], [1.29, 0.41, 23.25], [0.33, 4.01, 23.97], [2.63, 1.49, 23.99], [3.69, 0.29, 24.79], [1.79, 2.7, 25.2], [0.2, 8.15, 7.07], [3.31, 5.75, 7.24], [1.83, 9.57, 8.16], [4.41, 6.94, 8.11], [0.62, 5.81, 8.87], [3.09, 7.9, 9.21], [0.45, 8.42, 9.68], [3.04, 10.46, 9.93], [1.64, 6.72, 10.76], [4.21, 9.25, 10.77], [0.25, 10.48, 11.58], [2.87, 8.46, 11.98], [0.13, 7.85, 12.19], [2.73, 5.88, 12.61], [1.35, 9.59, 13.4], [3.91, 7.09, 13.4], [5.09, 5.88, 14.2], [2.58, 7.81, 14.68], [4.94, 8.48, 14.76], [2.42, 10.42, 15.24], [1.05, 6.7, 16.03], [3.61, 9.21, 16.03], [4.79, 10.42, 16.82], [2.28, 8.48, 17.31], [4.64, 7.81, 17.39], [2.12, 5.88, 17.87], [0.75, 9.59, 18.66], [3.31, 7.09, 18.66], [4.49, 5.88, 19.45], [1.93, 7.82, 19.88], [4.28, 8.51, 19.96], [1.77, 10.44, 20.49], [0.52, 6.71, 21.27], [2.91, 9.17, 21.28], [4.02, 10.45, 22.1], [1.61, 8.44, 22.47], [4.1, 7.71, 22.45], [1.46, 5.86, 23.39], [5.06, 9.48, 23.88], [3.18, 6.56, 23.77], [3.98, 5.32, 24.85], [3.4, 8.06, 24.84], [4.69, 7.27, 48.96], [3.07, 7.85, 48.04], [0.07, 4.92, 48.05], [0.1, 6.42, 47.79], [1.56, 6.8, 47.4], [2.76, 9.54, 47.22], [4.72, 3.61, 46.81], [4.24, 6.81, 46.61], [2.89, 4.24, 46.17], [3.62, 1.95, 46.15], [1.1, 2.44, 46.19], [2.73, 9.58, 45.7], [2.56, 6.24, 45.63], [0.05, 0.83, 45.44], [2.48, 2.86, 45.66], [4.14, 9.95, 45.18], [1.68, 10.58, 45.15], [2.27, 8.24, 45.06], [0.94, 5.51, 44.51], [0.54, 8.99, 44.3], [2.41, 2.86, 44.12], [3.6, 5.58, 43.82], [4.99, 1.27, 43.5], [5.03, 5.95, 43.44], [5.06, 7.47, 43.22], [2.12, 4.56, 43.06], [3.27, 1.88, 42.65], [0.38, 9.86, 42.47], [0.37, 0.52, 42.25], [0.43, 5.24, 42.15], [1.79, 0.91, 41.84], [3.0, 3.56, 41.61], [4.87, 8.36, 41.44], [4.44, 0.92, 41.19], [3.16, 9.19, 40.67], [3.74, 6.84, 40.56], [1.27, 7.48, 40.53], [3.01, 3.62, 40.08], [2.84, 0.3, 40.08], [0.29, 5.73, 40.08], [2.68, 7.85, 40.07], [4.42, 3.99, 39.62], [1.96, 4.64, 39.59], [2.54, 2.28, 39.48], [1.24, 10.55, 38.97], [0.83, 3.11, 38.71], [2.69, 7.91, 38.54], [3.9, 10.57, 38.31], [0.15, 6.23, 38.0], [0.21, 0.09, 37.9], [0.21, 1.61, 37.68], [2.42, 9.58, 37.5], [3.55, 6.89, 37.12], [0.66, 4.0, 36.94], [0.66, 5.52, 36.72], [0.72, 10.24, 36.62], [2.07, 5.91, 36.31], [3.29, 8.56, 36.08], [0.04, 2.5, 35.91], [4.73, 5.92, 35.66], [3.44, 3.33, 35.14], [4.02, 0.97, 35.03], [1.56, 1.62, 35.0], [3.29, 8.63, 34.55], [3.13, 5.31, 34.55], [0.57, 10.73, 34.55], [2.97, 1.98, 34.54], [4.7, 8.99, 34.09], [2.24, 9.64, 34.06], [2.82, 7.28, 33.95], [1.53, 4.69, 33.44], [1.11, 8.11, 33.19], [2.97, 2.05, 33.01], [4.18, 4.71, 32.78], [0.43, 0.36, 32.47], [0.49, 5.09, 32.38], [0.49, 6.61, 32.15], [2.71, 3.72, 31.97], [3.84, 1.08, 31.54], [0.94, 9.0, 31.4], [0.92, 10.52, 31.18], [0.98, 4.31, 31.13], [2.33, 0.08, 30.78], [3.57, 2.77, 30.43], [0.31, 7.48, 30.34], [4.97, 0.06, 30.13], [3.66, 8.22, 29.65], [4.3, 5.89, 29.51], [1.81, 6.48, 29.54], [3.53, 2.78, 28.88], [3.31, 10.27, 29.08], [0.82, 4.74, 29.2], [3.21, 6.87, 29.0], [4.92, 3.18, 28.33], [2.42, 3.75, 28.39], [3.08, 1.42, 28.33], [1.65, 9.56, 28.09], [1.43, 2.28, 27.33], [3.14, 6.92, 27.49], [4.29, 9.68, 27.41], [0.62, 10.05, 27.05], [0.74, 0.65, 26.72], [2.83, 8.59, 26.63], [1.03, 9.22, 25.78]], "largest_force_eV_per_A": 0.056}, "notes_on_the_results": {"warnings": ["YTaO₄'s bare levels, and so the dipole, are those of its partly filled plane, and may be far from a real surface's. So may the line-up, where the crystals hardly bond.", "The joined cell has rearranged, moving an atom of O in YTaO₄ by 2.1 Å, and another search could end elsewhere."]}, "run_times": ["structure search with the learned potential PET-MAD and D3 (188 atoms): 994 s on 16 vCPUs (AMD EPYC).", "r²SCAN+rVV10 potentials and edges of a bulk crystal in our DFT code, 2 runs (12 to 26 atoms): 4 to 7 s each on 16 vCPUs (AMD EPYC).", "HSE06 band edges of a bulk crystal in our DFT code, 2 runs (12 to 26 atoms): 12 to 28 s each on 16 vCPUs (AMD EPYC, Intel Xeon).", "r²SCAN+rVV10 relaxation of a slab in our DFT code, 3 runs (84 to 188 atoms): 87 to 1,341 s each on 16 vCPUs (Intel Xeon).", "r²SCAN+rVV10 single point of a slab in our DFT code, 3 runs (84 to 188 atoms): 31 to 148 s each on 16 vCPUs (AMD EPYC, Intel Xeon)."]}